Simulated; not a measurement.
{"series": "Adsorption of the compounds MCl4 on fluorinated anatase TiO₂(101), with 5.2 terminal F and 5.2 bridging F per nm²", "what_changes": "the central atom M", "about": "These values are gathered from the members' own records, and the series may have further members that aren't given here. A pair of members is compared in the methods that have both. The methods disagree on it if two put it in opposite orders, each by more than any stated margin, and it's otherwise too close to tell if one is within that margin. Signs are counted likewise. A percentage is null where the mean size is within the margin. Agreement between methods doesn't show that they're right.", "quantities": [{"quantity": "adsorption energy, in eV", "methods_and_checks": ["Plane-wave PAW DFT, with one adsorbate in a periodic slab's cell. A learned potential proposed the poses, r²SCAN+rVV10 relaxed the best, and the other functionals took its lowest structure, which they relaxed again on metals and left as it was elsewhere, so another form may be lower in them. Each value is for the lowest structure found in which the adsorbate stays whole, counted from the clean slab and the free adsorbate, and is negative for binding. A member that reacted in every start, or in effect in its lowest structure, is missing. Reactions weren't searched for and no barrier was calculated, so a member with no remark on a lower product may be only metastable too. Members can also differ in their cell, as each one's coverage shows, and unlike surfaces in their slab's thickness and in how fully they're ended."], "members": [{"member": "SiCl4", "note": "0.9 per nm²; no bond to the surface; its class is unchecked against measurements", "r²SCAN+rVV10": -0.36, "rev-vdW-DF2": -0.27, "RPBE-D3": -0.34, "HSE06-D3": -0.49, "ωB97M-V": -0.37}, {"member": "TiCl4", "note": "0.9 per nm²; no bond to the surface; its class is unchecked against measurements", "r²SCAN+rVV10": -0.39, "rev-vdW-DF2": -0.29, "RPBE-D3": -0.39, "HSE06-D3": -0.55, "ωB97M-V": -0.4}, {"member": "ZrCl4", "note": "0.9 per nm²; Zr bonded to the surface's F at 2.41 Å; its class is unchecked against measurements", "r²SCAN+rVV10": -0.56, "rev-vdW-DF2": -0.38, "RPBE-D3": -0.4, "HSE06-D3": -0.7, "ωB97M-V": -0.58}, {"member": "HfCl4", "note": "0.9 per nm²; Hf bonded to the surface's F at 2.37 Å; its class is unchecked against measurements", "r²SCAN+rVV10": -0.55, "rev-vdW-DF2": -0.35, "RPBE-D3": -0.36, "HSE06-D3": -0.68, "ωB97M-V": -0.57}], "agreement": {"margin": 0.05, "all methods": {"on_each_member's_sign": {"agree": 4, "disagree": 0}, "on_each_pair's_order": {"agree": 1, "disagree": 0, "too_close_to_tell": 5}}, "rev-vdW-DF2 against r²SCAN+rVV10": {"on_each_member's_sign": {"agree": 4, "disagree": 0}, "on_each_pair's_order": {"agree": 4, "disagree": 0, "too_close_to_tell": 2}, "mean_difference": 0.143, "mean_absolute_difference_as_percent_of_the_mean_size": 30.6, "mean_absolute_difference_in_changes_between_members_as_percent_of_their_mean_size": 53.9}, "RPBE-D3 against r²SCAN+rVV10": {"on_each_member's_sign": {"agree": 4, "disagree": 0}, "on_each_pair's_order": {"agree": 1, "disagree": 0, "too_close_to_tell": 5}, "mean_difference": 0.0925, "mean_absolute_difference_as_percent_of_the_mean_size": 19.9, "mean_absolute_difference_in_changes_between_members_as_percent_of_their_mean_size": 93.4}, "HSE06-D3 against r²SCAN+rVV10": {"on_each_member's_sign": {"agree": 4, "disagree": 0}, "on_each_pair's_order": {"agree": 4, "disagree": 0, "too_close_to_tell": 2}, "mean_difference": -0.14, "mean_absolute_difference_as_percent_of_the_mean_size": 30.1, "mean_absolute_difference_in_changes_between_members_as_percent_of_their_mean_size": 13.2}, "ωB97M-V against r²SCAN+rVV10": {"on_each_member's_sign": {"agree": 4, "disagree": 0}, "on_each_pair's_order": {"agree": 4, "disagree": 0, "too_close_to_tell": 2}, "mean_difference": -0.015, "mean_absolute_difference_as_percent_of_the_mean_size": 3.2, "mean_absolute_difference_in_changes_between_members_as_percent_of_their_mean_size": 5.3}}}]}